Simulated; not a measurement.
{"title": "Diffusion of Ge through CsCl-type RuSi, as an interstitial", "series": ["Ge in silicides, between the sites", "Guests in CsCl-type RuSi, between the sites"], "method": "Plane-wave PAW DFT in our DFT code, in a neutral periodic cell of the ideal crystal, of fixed size, at 0 K, with no zero-point energy or spin–orbit coupling. The learned potential PET-OMat-S 1.0 proposed starting structures, and gives none of the values. r²SCAN relaxed them with quicker settings: a 2×2×2 k-mesh, a smearing of 0.2 eV, coarser grids, larger cores for a host's late metals, and plane waves that fade out around 390 eV. r²SCAN's energies are single points at those structures, on a 6×6×6 mesh (interpolated from a coarser one) with that cutoff at 450 eV and a search for lower electronic and magnetic states, and are extrapolated from a smearing of 0.1 eV to none. PBEsol, RPBE and optB86b-vdW gave single points on the coarse mesh, with spin only where r²SCAN has moments and with those structures stretched to each one's own lattice, and take r²SCAN's correction for the mesh.", "search": "The potential found 10 forms and tried 69 paths between them. r²SCAN then made 19 relaxations, screened the saddles that could matter by single points, and made 19 climbing-image elastic bands, from bent starts. No saddle's vibrations were calculated. The search lets the guest push out a host atom that stays near, but adds no other defect to the ideal crystal. This is diffusion through the perfect lattice, while in a real film grain boundaries are often much faster.", "definitions": "The migration barrier is the highest saddle of the lowest path found on which the guest can travel without end, over the defect's lowest form. The highest saddle over the guest's own element is the solution energy plus the barrier. The guest comes from diamond-cubic Ge. A relaxation volume is by how much the defect would swell a free crystal, and directions are on the conventional cell's three axes.", "known_errors": "Interstitials' barriers in compounds haven't been checked against measurements. In tests, a final mesh 1.6 times as dense moved 9 barriers by 0.01 eV on average (0.4% of their size, and 0.03 eV at most), and 21 vacancies' formation energies by 0.03 eV on average (1.4% of their size, and 0.13 eV at most). Cells of twice the size moved 14 barriers by 0.09 eV on average (3.0% of their size, and 0.39 eV at most), and 12 vacancies' formation energies by 0.07 eV on average (2.3% of their size, and 0.29 eV at most). VASP in our DFT code's place moved 7 barriers by 0.01 eV on average (0.3% of their size, and 0.02 eV at most), and 4 vacancies' formation energies by 0.01 eV on average (0.3% of their size, and 0.02 eV at most). The search can miss a lower path or form. Of 53 routes that a test searched again, twice as hard and with other potentials, 4 ended with a saddle or a resting form over 0.1 eV lower, and 2 with one that much higher, by up to 23% of the barrier. ", "host": {"name": "CsCl-type RuSi", "structure": "CsCl type", "space_group": "Pm-3m (221)", "r²SCAN lattice constants, Å": [2.914, 2.914, 2.914], "r²SCAN bulk modulus, GPa": 279, "supercell": "108 sites, at least 12.36 Å from their images", "formation energy, eV per atom": {"r²SCAN": -0.65, "PBEsol": -0.71, "RPBE": -0.6, "optB86b-vdW": -0.59}, "r²SCAN mean Bader charges, e": {"Ru": -0.78, "Si": 0.78}, "r²SCAN chemical potentials, in eV from the pure elements'": {"Si-rich": {"Ru": -1.3, "Si": 0.0}}}, "values": {"migration barrier, eV": {"r²SCAN": 0.84, "PBEsol": 0.78, "RPBE": 0.83, "optB86b-vdW": 0.76}, "solution energy, eV": {"r²SCAN": 7.69, "PBEsol": 7.33, "RPBE": 6.9, "optB86b-vdW": 6.96}, "highest saddle over the guest's own element, eV": {"r²SCAN": 8.53, "PBEsol": 8.12, "RPBE": 7.73, "optB86b-vdW": 7.72}, "directions": "That barrier is for travel within the (1 0 0) plane or any equivalent.", "migration barrier in all three dimensions, eV": {"r²SCAN": 0.85, "PBEsol": 0.78, "RPBE": 0.83, "optB86b-vdW": 0.76}, "with the guest never resting on a host atom's site": {"lowest such form over the lowest of all, eV": {"r²SCAN": 0.54, "PBEsol": 0.53, "RPBE": 0.62, "optB86b-vdW": 0.57}, "migration barrier from that form, eV": {"r²SCAN": 0.4, "PBEsol": 0.49, "RPBE": 0.38, "optB86b-vdW": 0.47}}, "agreement": "r²SCAN, PBEsol, RPBE and optB86b-vdW put the migration barrier from 0.76 to 0.84 eV, a spread of 10% of r²SCAN's value."}, "rates": {"about": "Each is log₁₀ of a rate in s⁻¹, as ν exp(−E/kT) with that functional's energy. ν is 3.3 THz, the frequency in a sine-shaped well of the limiting hop's r²SCAN height, length and mass. That leaves out the entropy and the number of equivalent hops, which can add two or more decades, and an error of 0.1 eV is 0.75 decades at 400 °C.", "one interstitial's passages over the highest saddle": {"100 °C": {"r²SCAN": 1.2, "PBEsol": 1.9, "RPBE": 1.3, "optB86b-vdW": 2.2}, "400 °C": {"r²SCAN": 6.2, "PBEsol": 6.6, "RPBE": 6.3, "optB86b-vdW": 6.8}, "800 °C": {"r²SCAN": 8.6, "PBEsol": 8.8, "RPBE": 8.6, "optB86b-vdW": 8.9}}}, "the lowest form, in r²SCAN": {"form": "The guest is on a site of Si, 0.13 Å from its centre. An atom of Si (2.7 Å from the guest) lies off the sites, 2.13 Å from an atom of Si.", "guest's nearest atoms' distances, Å": {"Ru": [2.58, 2.58, 2.59, 2.59, 2.64, 2.64, 2.64, 2.64], "Si": [2.73, 2.76, 2.99, 3.02, 3.02, 3.02, 3.03]}, "guest's moment, μB": 0.0, "relaxation volume, Å³": 27.1, "atoms around the guest (x y z from it, Å)": "Ru -1.50 1.38 -1.59; Ru 1.50 1.38 -1.59; Ru 1.52 -1.58 1.37; Ru -1.52 -1.58 1.37; Ru 1.88 1.37 1.24; Ru -1.88 1.37 1.24; Ru 1.47 -1.56 -1.55; Ru -1.47 -1.56 -1.55; Si 0.00 1.38 2.35; Si 0.00 2.76 -0.02; Si 0.00 -0.07 -2.99; Si 0.00 -3.02 -0.09; Si 3.02 -0.15 -0.15; Si -3.02 -0.15 -0.15; Si 0.00 -0.67 2.95"}, "the highest saddle, in r²SCAN": {"on a hop in which": "an atom of Si moves 1.71 Å, an atom of Si moves 1.41 Å and the guest moves 1.37 Å", "guest's nearest atoms' distances, Å": {"Si": [2.16, 2.24, 2.74], "Ru": [2.26, 2.26, 2.45, 2.45]}, "guest's Bader charge, e": -0.48, "guest's Bader volume, Å³": 13.0, "guest's moment, μB": 0.0, "relaxation volume, Å³": 28.3, "atoms around the guest (x y z from it, Å)": "Si -0.66 -2.06 0.00; Si -0.42 2.21 0.00; Ru 1.26 0.31 1.86; Ru 1.26 0.31 -1.86; Ru -1.85 0.32 -1.57; Ru -1.85 0.32 1.57; Si 2.52 -1.07 0.00; Si 2.50 1.67 0.00; Ru 1.13 -2.63 1.52; Ru 1.13 -2.63 -1.52; Si -0.33 -1.16 -3.03; Si -0.33 -1.16 3.03; Si -3.20 -1.21 0.00; Si -0.33 1.77 -2.99; Si -0.33 1.77 2.99"}, "path": {"about": "Energies here are r²SCAN's with the quicker settings, over form A, which is the lowest with the final ones. These hops can be repeated without end, and each round advances the guest by 2.06 Å along [0 1 -1] on average.", "forms": {"A": {"energy, eV": 0.0, "form": "The guest is on a site of Si, 0.13 Å from its centre. An atom of Si (2.7 Å from the guest) lies off the sites, 2.13 Å from an atom of Si."}, "B": {"energy, eV": 0.28, "form": "The guest is on a site of Si, 0.11 Å from its centre. An atom of Si (4.5 Å from the guest) lies off the sites, 2.12 Å from an atom of Si."}, "C": {"energy, eV": 0.53, "form": "The guest lies off the sites, 1.48 Å from the nearest."}}, "hops": [{"from": "A", "to": "B", "in which": "an atom of Si moves 1.38 Å and an atom of Si moves 1.36 Å", "top, eV": null, "note": "Its top wasn't converged in DFT, but was judged to lie below the highest."}, {"from": "B", "to": "C", "in which": "an atom of Si moves 1.71 Å, an atom of Si moves 1.41 Å and the guest moves 1.37 Å", "top, eV": 0.9}, {"from": "C", "to": "B", "in which": "an atom of Si moves 1.71 Å, an atom of Si moves 1.41 Å and the guest moves 1.37 Å", "top, eV": 0.9}, {"from": "B", "to": "A", "in which": "an atom of Si moves 1.38 Å and an atom of Si moves 1.36 Å", "top, eV": null, "note": "Its top wasn't converged in DFT, but was judged to lie below the highest."}, {"from": "A", "to": "A", "in which": "an atom of Si moves 1.09 Å and an atom of Si moves 1.09 Å", "top, eV": 0.37}, {"from": "A", "to": "A", "in which": "an atom of Si moves 1.37 Å", "top, eV": 0.42}]}, "run_times": ["r²SCAN relaxation of the perfect supercell, in our DFT code (108 atoms): 90 s on 16 vCPUs (Intel Xeon).", "r²SCAN single points at the full cutoff, on the fine mesh with a search for lower electronic states, and on the coarse mesh, in our DFT code, 7 runs (108 to 109 atoms): 39 to 56 s each on one H100.", "single points in PBEsol, RPBE, optB86b-vdW, in our DFT code, 2 runs (108 to 109 atoms): 11 to 42 s each on one H100.", "relaxations of a reference crystal or molecule in each functional, in our DFT code, 8 runs (2 to 8 atoms): 6 to 20 s each on 8 vCPUs (AMD EPYC).", "a search for forms and paths with the learned potential PET-OMat-S 1.0, which only proposes structures (109 atoms): 589 s on 8 vCPUs (Intel Xeon).", "a stretch of the search for the lowest path, which is many r²SCAN relaxations and elastic bands, in our DFT code (109 atoms): 394 s on one H100."]}